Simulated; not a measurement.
{"formula": "LuTeAt", "space_group": "Pmmn", "property": "band gap", "method": {"name": "HSE06, without phonons or spin–orbit coupling, but for the values that name the coupling", "program": "dft", "known_error": "We have no test against measurement on compounds of Po or At, and in our tests on 56 of Tl, Pb or Bi, HSE06 without spin–orbit coupling missed the measured gap by 0.5 eV on average, and was usually too wide."}, "notes": ["The change that spin–orbit coupling makes to the gap is from HSE06 made self-consistent with it.", "In our tests on 16 gaps under 4 eV, HSE06 with the coupling was 0.2 eV narrower than measured on average, and it can be 1 eV narrower in an ionic crystal.", "Coordinates of k are in the reciprocal axes of the conventional cell.", "The remaining notes are on the crystal's structure and ground state.", "Nearly all the compounds of At from which the hull is built are copies of like elements' compounds, so a missing competing phase is likelier than usual.", "Spin–orbit coupling, left out unless a result names it, is strong in At. In our r²SCAN tests it raised four astatides' formation energies by 0.2 eV per At atom, lowered KAtF₄'s by as much, and narrowed the astatides' gaps by up to 0.9 eV."], "values": {"band_gap_eV": 1.95, "gap_type": "indirect, but nearly direct", "valence_top_at": "Γ", "conduction_bottom_at": "zone-boundary point k = (0.5, 0, 0)", "least_direct_gap_eV": 1.97, "least_direct_gap_at": "Γ", "band_gap_with_spin_orbit_eV": 1.37, "least_direct_gap_with_spin_orbit_eV": 1.39}, "structure": {"origin_choice": 2, "cell": {"a": 4.268, "b": 5.993, "c": 8.808}, "sites": [["Lu", "2a", 0.25, 0.25, 0.1267], ["Te", "2b", 0.25, 0.75, 0.1146], ["At", "2b", 0.25, 0.75, 0.6229]], "relaxed_in": "r²SCAN+rVV10", "starting_structure": "a guess, made by putting other elements into a structure that a learned potential had relaxed, and scaling its cell"}, "ground_state": {"method": "r²SCAN+rVV10", "program": "dft", "energy_above_hull_meV_per_atom": 2, "band_gap_eV": 1.58, "band_gap_with_spin_orbit_eV": 1.04, "magnetic_order": "none"}, "run_times": {"this_property": ["HSE06 single point with band energies, 2 runs (6 atoms): 19 s (16 k-points, bands at 1 k-point) and 56 s (54 k-points, bands at 3 k-points) on 16 vCPUs (Intel Xeon).", "HSE06+SOC single point with band energies (6 atoms, 16 k-points, bands at 1 k-point): 4.7 min on 16 vCPUs (Intel Xeon).", "Together these used 95 vCPU-minutes."]}}